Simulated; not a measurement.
{"reaction": "WCl5 + Si(OH)(OSiH3)3 → W(OSi(OSiH3)3)Cl4 + HCl", "site": "Si(OH)(OSiH3)3 stands for a lone silanol. The surface is silica.", "what": "Exchange. It breaks W–Cl and H–O, and makes W–O and H–Cl.", "about": "In area-selective deposition, unwanted growth often starts at a few sites or flaws of the surface that should stay bare. This is one first reaction at such a site, of a precursor, a fragment of one, an inhibitor, a co-reactant or a by-product. The second reactant is a small molecule that stands for one site of a surface, and its other groups only cap the bonds that would go on into the solid. It's free in the gas, so it lacks the solid's stiffness, crowding and neighbouring sites, and a cap that bends round and binds can set a value or a trend. Each molecule is taken as a monomer, though some dimerise, as many of Al's do. The entropies and rates are those of two free molecules, so they don't give a chance of sticking to a surface. The reaction was listed by rule, so the same pair may react faster in another way, and its molecules may never have been made. A complex may be held by a cap, and needn't be the lowest. Formulas show which atoms were joined at the start, and no multiple bonds.", "method": {"program": "PySCF 2.15.1, in Gaussian basis sets with density fitting. Elements beyond Kr have scalar-relativistic core potentials, and lighter ones no relativity.", "search": "The learned potential OrbMol-v2 searched each molecule's shapes, conformers and spins. It sought the path from random guesses with the bonds half made, and by drawing the free molecules together, and followed each saddle down on both sides. Isomers of one complex are taken to interconvert freely.", "structures": "The lowest few forms of each molecule and the lowest path's saddles were relaxed in ωB97X-D3(BJ), in def2-TZVP with def2-SVP on C and H. So were that path's intermediates, and the reactants' complex and the deepest one where the potential binds them by over 34 kJ/mol, in one whole spin. That functional also gave the harmonic vibrations (by finite differences), the dipoles, the Mayer bond orders and the Hirshfeld charges, whose free atoms are spherical, spin-restricted Hartree–Fock ones.", "energies": "Single points on those structures in def2-TZVPD, with no counterpoise correction. ωB97M-V is the main method, and each molecule has the spin that is lowest in it. Open shells are unrestricted, and so is a singlet saddle, pair's complex or molecule with a partly filled d shell, where ωB97X-D3(BJ) finds that lower. Those states were tested for stability only in that functional, from which the others start. The d⁰ molecules of Cr, Ru and Os were tested too, unless a doubt says otherwise, but are taken as open shells only where all four functionals prefer that by 8 kJ/mol or more, since exact exchange favours it. Other singlet molecules are restricted and untested. r²SCAN has no exact exchange, and usually puts barriers too low. Spin–orbit coupling is left out, but for the levels of free O, OH and halogen atoms, which are from separate first-order PBE0 runs in our DFT code.", "thermal_terms": "Ideal gases at 1 bar, of rigid rotors with unscaled harmonic vibrations, each in one conformer. The entropy of modes under about 100 cm⁻¹ is damped by Grimme's formula. All the methods share these terms.", "rates": "Transition-state theory from the free reactants over each saddle, with Eckart's tunnelling. That is in series with their meeting, as hard spheres 5 Å across, and with the products' parting, by detailed balance with such a meeting (or for a single product, with its falling apart at kT/h). They're forward rates, in the limit of high pressure, with any complex in a steady state. An error of 10 kJ/mol changes one eightfold at 300 °C. The shared entropies' error can be tenfold too, and isn't in the spread."}, "known_errors": ["Against measurements on small molecules, ωB97M-V missed three of our five marks. Its reaction enthalpies are off by 7 kJ/mol on average (8%) in 27 cases with no transition metal, which passed, and by 20 (24%) in 14 with one, which missed. Its 16 rates of abstraction are off threefold on average, which passed. Its 12 other rates are off twentyfold, and their changes between like cases by 106%, which missed. The worst are its only two of transition metals: Ti(NMe2)4 with NH3 is ten million times too slow, for no known reason, and Fe(CO)4 with H2, which changes spin, 20,000 times too fast. Its 20 activation energies are off by 7 kJ/mol (42%), which missed. In that order CCSD(T), which lacks that Ti case, is off by 6%, 16%, elevenfold, eightfold and 21%. Four more cases have no calculated rate. Nearly all the rates are of silanes and germanes, and none is of Mo, W, Ru, Rh or Ir, nor of an exchange between centres, a silylation, an addition to an oxo or a transfer of O.", "In 47 random cases with a rate, most of them small, a separate search from other random starts gave one over ten times higher in 1 (2%), by 300,000 times, and over ten times lower in 2.", "DFT refines only the potential's lowest saddle for a stage, unless that fails. ", "No site's model was checked against a measurement on a surface. So a small difference between two sites may be chance."], "molecules": {"WCl5": {"spin": "doublet", "reacting_bonds": ["W–Cl 2.30 Å, order 1.10"], "charges_e": ["W +0.51"], "dipole_D": 0.77, "symmetry_number": 6}, "Si(OH)(OSiH3)3": {"spin": "singlet", "reacting_bonds": ["H–O 0.96 Å, order 0.93"], "dipole_D": 0.85, "symmetry_number": 1}, "W(OSi(OSiH3)3)Cl4": {"spin": "doublet", "reacting_bonds": ["W–O 1.79 Å, order 1.28"], "charges_e": ["W +0.61"], "dipole_D": 2.88, "symmetry_number": 1}, "HCl": {"spin": "singlet", "reacting_bonds": ["H–Cl 1.28 Å, order 0.99"], "dipole_D": 1.26, "symmetry_number": 1}}, "reaction_enthalpy_at_298_K_kJ_mol": {"ωB97M-V": -58.5, "PW6B95-D3(BJ)": -55.5, "PBE0-D3(BJ)": -48.0, "r²SCAN-D4": -43.5, "range": "15.0 kJ/mol, 29% of their mean size", "signs": "agree"}, "of_which_zero_point_kJ_mol": -7.1, "reaction_entropy_at_298_K_J_mol_K": -57.4, "ωB97M-V_reaction_free_energy_at_1_bar_kJ_mol": {"100 °C": -37.0, "200 °C": -31.2, "300 °C": -25.6, "400 °C": -20.0}, "paths": [{"whole_spin": "doublet", "tries": 224, "path": "The lowest found. A lower one may exist.", "stages": [{"saddle_between": "the reactants' complex and the products' complex, by descents on the potential, whose saddle is like this one", "imaginary_mode_cm-1": "986i", "enthalpy_over_the_free_reactants_at_298_K_kJ_mol": {"ωB97M-V": -20.1, "PW6B95-D3(BJ)": -23.5, "PBE0-D3(BJ)": -22.3, "r²SCAN-D4": -21.2, "range": "3.4 kJ/mol, 16% of their mean size", "signs": "agree"}, "of_which_zero_point_kJ_mol": -7.1, "entropy_at_298_K_J_mol_K": -217.4, "parting": ["W–Cl 2.60 Å, order 0.52", "H–O 1.29 Å, order 0.30"], "forming": ["W–O 1.97 Å, order 0.76", "H–Cl 1.49 Å, order 0.60"], "charge_on_the_first_reactants_atoms_e": 0.03, "spin_on_them": 0.99, "structure_Å": "W 0.00 0.00 0.00; Cl 1.06 0.47 -2.03; Cl 1.70 -1.27 0.68; Cl -0.97 -2.19 -1.00; Cl 0.53 2.04 0.75; Cl -1.26 -0.39 1.88; O -1.68 0.33 -0.97; H -1.73 -0.93 -1.20; Si -2.19 1.42 -2.14; O -3.75 1.68 -1.85; Si -4.60 2.40 -0.64; H -3.89 2.20 0.65; H -5.94 1.77 -0.59; H -4.73 3.85 -0.92; O -2.01 0.74 -3.57; Si -1.14 -0.10 -4.70; H -0.74 -1.41 -4.13; H -2.04 -0.32 -5.86; H 0.04 0.68 -5.11; O -1.34 2.77 -1.95; Si -0.17 3.69 -2.68; H -0.75 5.03 -2.91; H 1.00 3.79 -1.79; H 0.20 3.08 -3.98"}], "lowest_complexes_found": [{"what": "the reactants' complex", "enthalpy_over_the_free_reactants_at_298_K_kJ_mol": {"ωB97M-V": -87.5, "PW6B95-D3(BJ)": -92.1, "PBE0-D3(BJ)": -83.5, "r²SCAN-D4": -78.6, "range": "13.5 kJ/mol, 16% of their mean size", "signs": "agree"}, "entropy_at_298_K_J_mol_K": -205.4, "parting": ["W–Cl 2.32 Å, order 1.05", "H–O 0.97 Å, order 0.88"], "forming": ["W–O 2.18 Å, order 0.39", "H–Cl 2.71 Å, order 0.02"], "charge_on_the_first_reactants_atoms_e": -0.1, "spin_on_them": 0.98}]}], "rates": {"°C": [100, 200, 300, 400], "log10_rate_constant_cm3_per_molecule_and_s": {"ωB97M-V": [-15.0, -15.4, -15.6, -15.7], "PW6B95-D3(BJ)": [-14.5, -15.0, -15.3, -15.4], "PBE0-D3(BJ)": [-14.7, -15.1, -15.4, -15.5], "r²SCAN-D4": [-14.8, -15.2, -15.5, -15.6], "range": [0.5, 0.4, 0.3, 0.3]}, "ωB97M-V_log10_chance_per_collision": [-5.3, -5.7, -6.0, -6.1], "ωB97M-V_limited_at_300_°C_by": "a saddle", "ωB97M-V_tunnelling_factor_at_the_highest_saddle": [1.0, 1.0, 1.0, 1.0]}, "doubts": ["An open 5d shell has strong spin–orbit coupling, which is left out, and can move these energies by tens of kJ/mol.", "Some of these results are doubtful; see the notes after them."], "notes_on_the_results": {"doubts": ["Its highest saddle lies below the free reactants in electronic energy, where transition-state theory overstates the rate. No barrier was sought on the way into the complex before it."]}, "run_times": ["search over shapes, conformers and spins, with the learned potential OrbMol-v2, 4 runs (2 to 22 atoms): 10 to 147 s each on 4 vCPUs (AMD EPYC).", "ωB97X-D3(BJ) relaxations and vibrations, and single points in four functionals, in PySCF, 2 runs (6 to 18 atoms): 841 to 1,793 s each on 16 vCPUs (AMD EPYC).", "ωB97X-D3(BJ) relaxations and vibrations, and single points in four functionals, in PySCF (22 atoms): 12,133 s on 32 vCPUs (AMD EPYC).", "ωB97X-D3(BJ) relaxations and vibrations, and single points in four functionals, in PySCF (2 atoms): 8 s on 4 vCPUs (AMD EPYC).", "search for a reaction's path, with the learned potential OrbMol-v2, 2 runs (24 atoms): 918 to 928 s each on 16 vCPUs (AMD EPYC).", "ωB97X-D3(BJ) saddle search and vibrations, and single points in four functionals, in PySCF (24 atoms): 8,246 s on 32 vCPUs (AMD EPYC).", "ωB97X-D3(BJ) relaxation of a complex, its vibrations, and single points in four functionals, in PySCF (24 atoms): 17,282 s on 32 vCPUs (AMD EPYC)."]}